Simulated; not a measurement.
{"series": "Al clusters on bare ZrN(100)", "what_changes": "the number of atoms", "about": "These values are gathered from the members' own records, and the series may have further members that aren't given here. A pair of members is compared in the methods that have both. The methods disagree on it if two put it in opposite orders, each by more than any stated margin, and it's otherwise too close to tell if one is within that margin. Signs are counted likewise. A percentage is null where the mean size is within the margin. Agreement between methods doesn't show that they're right.", "quantities": [{"quantity": "binding of the last atom, against a lone adatom, in eV", "methods_and_checks": ["Slab DFT in our DFT code, on the lowest flat and heaped clusters that a search with learned potentials and DFT found. Each semilocal method relaxed those, and any hybrid's or VASP's values are single points. A positive binding is a gain. One that breaks or much stretches a bond of the slab counts as reacted, and is used only where no other was found, or where most clusters react. A cluster is heaped if an atom sits on top of others, or stands over 1.2 Å above one and clearly further from the slab, so an upright one counts. Any other is called flat, and can be tilted, puckered or even three-dimensional. Either may be a saddle. This method missed our own marks against measurements. In r²SCAN+rVV10, dimers' binding on metals had a median error of 47% (0.09 eV; always guessing the measured median gives 34%), too strong in 6 of 14, with the right sign in 10 of 11 changes over 0.1 eV. Lone atoms' binding, nearly all on metals, had a median error of 26% (0.53 eV; always guessing the measured median gives 15%), too strong in 21 of 26, with the right sign in 48 of 62 changes over 0.1 eV. Whether the flat cluster of six is the lower gave the observed wetting in 50 of 59 pairs, and wrongly said 'wets' in 9 and 'does not wet' in 0, while guessing that metals alone are wetted gets 50. No nitride, silica or passivated face was among these. The search can miss a form's lowest cluster, and the slab, its mesh or a sheet's cell can be too small. A search of twice the effort from another seed, on 25 random pairs whose surface mostly stays intact, ended over 0.1 eV lower for 8 of 129 structures and as much higher for 1 (by at most 1.2 eV, or 11% of that one's binding against free atoms). It found 6 forms that the first hadn't, and missed 3. With a denser mesh (and a metal one layer thicker) or a wider sheet, the binding per atom of 12 clusters of four against free atoms moved by at most 0.09 eV (2%). Heaped less flat moved by at most 0.11 eV (10% of its mean size), but for one case whose new search missed the lowest heap, by 2.0 eV."], "members": [{"member": "2 atoms", "r²SCAN+rVV10": 0.4, "RPBE": 0.49, "PBEsol": 0.55}, {"member": "3 atoms", "r²SCAN+rVV10": 0.13, "RPBE": 0.21, "PBEsol": 0.29}, {"member": "4 atoms", "r²SCAN+rVV10": 0.4, "RPBE": 0.56, "PBEsol": 0.7}, {"member": "5 atoms", "note": "Its own record lists doubts.", "r²SCAN+rVV10": -0.02, "RPBE": 0.05, "PBEsol": 0.12}, {"member": "6 atoms", "note": "Its own record lists doubts.", "r²SCAN+rVV10": 0.23, "RPBE": 0.35, "PBEsol": 0.48}], "agreement": {"margin": 0.05, "all methods": {"on_each_member's_sign": {"agree": 4, "disagree": 0, "too_close_to_tell": 1}, "on_each_pair's_order": {"agree": 9, "disagree": 0, "too_close_to_tell": 1}}, "RPBE against r²SCAN+rVV10": {"on_each_member's_sign": {"agree": 4, "disagree": 0, "too_close_to_tell": 1}, "on_each_pair's_order": {"agree": 9, "disagree": 0, "too_close_to_tell": 1}, "mean_difference": 0.104, "mean_absolute_difference_as_percent_of_the_mean_size": 44.1, "mean_absolute_difference_in_changes_between_members_as_percent_of_their_mean_size": 19.8}, "PBEsol against r²SCAN+rVV10": {"on_each_member's_sign": {"agree": 4, "disagree": 0, "too_close_to_tell": 1}, "on_each_pair's_order": {"agree": 9, "disagree": 0, "too_close_to_tell": 1}, "mean_difference": 0.2, "mean_absolute_difference_as_percent_of_the_mean_size": 84.7, "mean_absolute_difference_in_changes_between_members_as_percent_of_their_mean_size": 37.8}}}, {"quantity": "energy per atom over the bulk metal, in eV", "methods_and_checks": ["Slab DFT in our DFT code, on the lowest flat and heaped clusters that a search with learned potentials and DFT found. Each semilocal method relaxed those, and any hybrid's or VASP's values are single points. A positive binding is a gain. One that breaks or much stretches a bond of the slab counts as reacted, and is used only where no other was found, or where most clusters react. A cluster is heaped if an atom sits on top of others, or stands over 1.2 Å above one and clearly further from the slab, so an upright one counts. Any other is called flat, and can be tilted, puckered or even three-dimensional. Either may be a saddle. This method missed our own marks against measurements. In r²SCAN+rVV10, dimers' binding on metals had a median error of 47% (0.09 eV; always guessing the measured median gives 34%), too strong in 6 of 14, with the right sign in 10 of 11 changes over 0.1 eV. Lone atoms' binding, nearly all on metals, had a median error of 26% (0.53 eV; always guessing the measured median gives 15%), too strong in 21 of 26, with the right sign in 48 of 62 changes over 0.1 eV. Whether the flat cluster of six is the lower gave the observed wetting in 50 of 59 pairs, and wrongly said 'wets' in 9 and 'does not wet' in 0, while guessing that metals alone are wetted gets 50. No nitride, silica or passivated face was among these. The search can miss a form's lowest cluster, and the slab, its mesh or a sheet's cell can be too small. A search of twice the effort from another seed, on 25 random pairs whose surface mostly stays intact, ended over 0.1 eV lower for 8 of 129 structures and as much higher for 1 (by at most 1.2 eV, or 11% of that one's binding against free atoms). It found 6 forms that the first hadn't, and missed 3. With a denser mesh (and a metal one layer thicker) or a wider sheet, the binding per atom of 12 clusters of four against free atoms moved by at most 0.09 eV (2%). Heaped less flat moved by at most 0.11 eV (10% of its mean size), but for one case whose new search missed the lowest heap, by 2.0 eV."], "members": [{"member": "2 atoms", "r²SCAN+rVV10": -0.03, "RPBE": 0.22, "PBEsol": 0.17}, {"member": "3 atoms", "r²SCAN+rVV10": 0.0, "RPBE": 0.23, "PBEsol": 0.16}, {"member": "4 atoms", "r²SCAN+rVV10": -0.06, "RPBE": 0.15, "PBEsol": 0.06}, {"member": "5 atoms", "note": "Its own record lists doubts.", "r²SCAN+rVV10": -0.01, "RPBE": 0.2, "PBEsol": 0.11}, {"member": "6 atoms", "note": "Its own record lists doubts.", "r²SCAN+rVV10": -0.02, "RPBE": 0.19, "PBEsol": 0.09}], "agreement": {"margin": 0.04, "all methods": {"on_each_member's_sign": {"agree": 0, "disagree": 1, "too_close_to_tell": 4}, "on_each_pair's_order": {"agree": 2, "disagree": 0, "too_close_to_tell": 8}}, "RPBE against r²SCAN+rVV10": {"on_each_member's_sign": {"agree": 0, "disagree": 1, "too_close_to_tell": 4}, "on_each_pair's_order": {"agree": 2, "disagree": 0, "too_close_to_tell": 8}, "mean_difference": 0.222, "mean_absolute_difference_as_percent_of_the_mean_size": null, "mean_absolute_difference_in_changes_between_members_as_percent_of_their_mean_size": null}, "PBEsol against r²SCAN+rVV10": {"on_each_member's_sign": {"agree": 0, "disagree": 1, "too_close_to_tell": 4}, "on_each_pair's_order": {"agree": 2, "disagree": 0, "too_close_to_tell": 8}, "mean_difference": 0.142, "mean_absolute_difference_as_percent_of_the_mean_size": null, "mean_absolute_difference_in_changes_between_members_as_percent_of_their_mean_size": null}}}, {"quantity": "heaped less flat, for the whole cluster (positive if flat is lower), in eV", "methods_and_checks": ["Slab DFT in our DFT code, on the lowest flat and heaped clusters that a search with learned potentials and DFT found. Each semilocal method relaxed those, and any hybrid's or VASP's values are single points. A positive binding is a gain. One that breaks or much stretches a bond of the slab counts as reacted, and is used only where no other was found, or where most clusters react. A cluster is heaped if an atom sits on top of others, or stands over 1.2 Å above one and clearly further from the slab, so an upright one counts. Any other is called flat, and can be tilted, puckered or even three-dimensional. Either may be a saddle. This method missed our own marks against measurements. In r²SCAN+rVV10, dimers' binding on metals had a median error of 47% (0.09 eV; always guessing the measured median gives 34%), too strong in 6 of 14, with the right sign in 10 of 11 changes over 0.1 eV. Lone atoms' binding, nearly all on metals, had a median error of 26% (0.53 eV; always guessing the measured median gives 15%), too strong in 21 of 26, with the right sign in 48 of 62 changes over 0.1 eV. Whether the flat cluster of six is the lower gave the observed wetting in 50 of 59 pairs, and wrongly said 'wets' in 9 and 'does not wet' in 0, while guessing that metals alone are wetted gets 50. No nitride, silica or passivated face was among these. The search can miss a form's lowest cluster, and the slab, its mesh or a sheet's cell can be too small. A search of twice the effort from another seed, on 25 random pairs whose surface mostly stays intact, ended over 0.1 eV lower for 8 of 129 structures and as much higher for 1 (by at most 1.2 eV, or 11% of that one's binding against free atoms). It found 6 forms that the first hadn't, and missed 3. With a denser mesh (and a metal one layer thicker) or a wider sheet, the binding per atom of 12 clusters of four against free atoms moved by at most 0.09 eV (2%). Heaped less flat moved by at most 0.11 eV (10% of its mean size), but for one case whose new search missed the lowest heap, by 2.0 eV."], "members": [{"member": "4 atoms", "r²SCAN+rVV10": 1.05, "RPBE": 0.76, "PBEsol": 1.04}, {"member": "5 atoms", "note": "Its own record lists doubts.", "r²SCAN+rVV10": 0.59, "RPBE": 0.21, "PBEsol": 0.4}, {"member": "6 atoms", "note": "Its own record lists doubts.", "r²SCAN+rVV10": 0.67, "RPBE": 0.35, "PBEsol": 0.61}], "agreement": {"margin": 0.05, "all methods": {"on_each_member's_sign": {"agree": 3, "disagree": 0}, "on_each_pair's_order": {"agree": 3, "disagree": 0}}, "RPBE against r²SCAN+rVV10": {"on_each_member's_sign": {"agree": 3, "disagree": 0}, "on_each_pair's_order": {"agree": 3, "disagree": 0}, "mean_difference": -0.33, "mean_absolute_difference_as_percent_of_the_mean_size": 42.9, "mean_absolute_difference_in_changes_between_members_as_percent_of_their_mean_size": 19.6}, "PBEsol against r²SCAN+rVV10": {"on_each_member's_sign": {"agree": 3, "disagree": 0}, "on_each_pair's_order": {"agree": 3, "disagree": 0}, "mean_difference": -0.0867, "mean_absolute_difference_as_percent_of_the_mean_size": 11.3, "mean_absolute_difference_in_changes_between_members_as_percent_of_their_mean_size": 39.1}}}]}